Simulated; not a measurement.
{"formula": "Fr2SeCl4", "space_group": "I4/mmm", "property": "band gap", "method": {"name": "HSE06, without phonons or spin–orbit coupling, but for the values that name the coupling", "program": "dft", "known_error": "In our tests on 150 semiconductors to which it gave 1 to 4 eV, HSE06 missed the measured gap by 0.3 eV on average, and was up to about 1 eV too narrow in ionic ones."}, "notes": ["HSE06's band edges were sought on its k-mesh, at points where the ground state's bands lie at or near their edges, and where its own levels pointed to a narrower gap. So a place that symmetry doesn't fix is usually taken from those bands, and is only rough.", "The change that spin–orbit coupling makes to the gap is from HSE06 made self-consistent with it.", "Coordinates of k are in the reciprocal axes of the conventional cell.", "The remaining notes are on the crystal's structure and ground state.", "Nearly all the compounds of Fr from which the hull is built are copies of like elements' compounds, so a missing competing phase is likelier than usual."], "values": {"band_gap_eV": 3.47, "gap_type": "indirect, but nearly direct", "valence_top_at": "zone-boundary point k = (0.5, 0.5, 0.5)", "conduction_bottom_at": "near k = (0.51, 0, 0)", "least_direct_gap_eV": 3.5, "least_direct_gap_at": "near k = (0.51, 0, 0)", "band_gap_with_spin_orbit_eV": 3.47, "least_direct_gap_with_spin_orbit_eV": 3.49}, "structure": {"cell": {"a": 7.452, "c": 9.648}, "sites": [["Fr", "4d", 0, 0.5, 0.25], ["Se", "2a", 0, 0, 0], ["Cl", "8h", 0.234, 0.234, 0]], "relaxed_in": "r²SCAN+rVV10", "starting_structure": "a guess, made by putting other elements into another crystal's structure, with its cell estimated from like compounds, by learned potentials and a fit to DFT's volumes"}, "ground_state": {"method": "r²SCAN+rVV10", "program": "dft", "energy_above_hull_meV_per_atom": 61, "band_gap_eV": 2.57, "band_gap_with_spin_orbit_eV": 2.56, "magnetic_order": "none"}, "run_times": {"this_property": ["HSE06 single point with band energies, 2 runs (7 atoms): 9 s (16 k-points, bands at 1 k-point) and 17 s (45 k-points, bands at 5 k-points) on 16 vCPUs (Intel Xeon).", "HSE06+SOC single point with band energies (7 atoms, 16 k-points, bands at 1 k-point): 2.9 min on 32 vCPUs (Intel Xeon).", "Together these used 98 vCPU-minutes."]}}